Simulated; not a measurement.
{"material": "C2/m CuAl(001) on Fm-3m CsH(100)", "family": "metals on semiconductors and insulators", "design": {"substrate": "CsH", "film": "CuAl", "fit": 1}, "method": "One abrupt interface between two stoichiometric slabs in vacuum, at 0 K, with the film strained to the substrate. Indices are on the axes of each space group's standard setting. Each crystal was relaxed beforehand in r²SCAN+rVV10 in VASP. The learned potential PET-MAD ranked its faces and endings, and with D3 chose the arrangement, and but for magnetic metals and some other magnets set the film's thinning and inner displacements and each slab's far face, which DFT holds as they are. r²SCAN+rVV10 in our DFT code (PAW, 480 eV, dipole correction) relaxed up to 6 Å on each side of the interface, and the same atoms of each slab alone, for up to three pairs of endings. The values are those of the pair with the highest work of separation less the cost of its two cuts, which is the potential's less what the bare slabs gain in DFT. Band edges are those of the unstrained bulk crystals in HSE06, plus any spin–orbit shift from r²SCAN in VASP, lined up by the atoms' potentials in each slab's middle, and followed to the interface along any field there.", "check_against_measurements": {"summary": "The barriers were compared with published measurements on 249 pairs, whatever face was measured and with a pair's two barriers related by its measured gap, and were 0.45 eV off for electrons and 0.53 for holes (root mean square), with the largest misses on wide gaps. Their differences between two substrates under one metal beat predicting none, though for electrons only narrowly without the gaps of over 5 eV, but those between two metals on one substrate didn't: they were 0.44 eV off against 0.38, though 70% of those measured at 0.2 eV or more had the right sign. The works were compared with those of 62 pairs, mostly from liquid drops on ceramics or glass and then raised by 28% (the median by which the solid metals' calculated surface energies exceed their liquids' measured surface tensions), and were 0.76 J/m² too high on average, most of all on nitrides, SiC and diamond, and their differences were worse than predicting none (1.04 against 0.54 J/m²). The dipole is unchecked. Where two metals' barriers were calculated to differ by 0.65 eV or more, the measured difference was typically a third of that, so a ranking of metals is the calculation's, and may not hold in real contacts. The 25 electron barriers that were calculated at 0.6 eV or less, with 1.5 eV or more for holes, were 0.5 eV too low on average. About a fifth of the library was added after this comparison: most of its magnets, ordered alloys and semimetals, every crystal of over 24 atoms, and those with Pr, Nd or a noble gas. Eleven electron barriers with those metals, seven of them Cr's, were then 0.77 eV off, or 0.43 without Cr on BN, which was 2.2 eV too low. Three more were stopped unfinished.", "properties": {"electron barrier": {"bar": "missed, with an error in a change of substrate of 0.63 eV, against a bar of 0.40 and 1.31 for predicting no change", "least_change_taken_as_resolved": "0.65 eV"}, "hole barrier": {"bar": "missed, with an error in a change of substrate of 0.80 eV, against a bar of 0.40 and 1.71 for predicting no change", "least_change_taken_as_resolved": "0.8 eV"}}, "failed": {"a barrier's change between two metals on one substrate": "an error of 0.44 eV, against a bar of 0.40 and 0.38 for predicting no change", "work of separation": "an error in a change of 1.04 J/m², against a bar of 0.45 and 0.54 for predicting no change"}}, "known_limit": "Against measurements of liquid metals on crystals with a gap, this method's works of separation did worse than predicting no change. They are those of ideal, clean faces, and can be many times the measured ones, above all on diamond, SiC and nitrides. Our DFT code often warns that a k-mesh, which is shifted off Γ, lacks the crystal's symmetry. For 107 bulk crystals with that warning, the HSE06 gaps were within 0.1 eV of VASP's. Its effect on the slabs is untested.", "warnings": ["Nothing tests how far the two crystals would react in time, or whether this interface could be grown. Other faces, endings or oxygen contents can give very different values."], "caution": "Some of these results are doubtful; see the notes after them.", "substrate": {"formula": "CsH", "space_group": "Fm-3m", "lattice_lengths_A": [6.315, 6.315, 6.315], "face": "(100)", "cells_in_the_ending": 1, "outer_planes_before_relaxing": "CsH, CsH at 3.2 Å", "on_the_relaxed_bare_face": "each element's outermost atom lies at a depth of 0.0 Å for Cs and 0.1 Å for H", "hse06_gap_eV": 3.22, "r2scan_rvv10_gap_without_spin_orbit_coupling_eV": 2.56, "spin_orbit_coupling_included": true, "bare_ionisation_energy_eV": 3.61, "bare_electron_affinity_eV": 0.39}, "film": {"formula": "CuAl", "space_group": "C2/m", "lattice_lengths_A": [11.932, 4.062, 6.834], "face": "(001)", "cells_in_the_ending": 1, "outer_planes_before_relaxing": "Cu₂, Al₂ at 1.4 Å, Al at 1.7 Å, Cu₂ at 3.0 Å", "on_the_relaxed_bare_face": "each element's outermost atom lies at a depth of 0.0 Å for Cu and 1.1 Å for Al", "note": "The lattice lengths are the unstrained crystal's, and the bare levels the strained film's.", "bare_work_function_eV": 4.47}, "fit": "5 cells of CuAl(001) on 6 of CsH(100), with [110] along [001], in 119.6 Å² and 222 atoms; the film is strained by +0.4% and −1.7% in the plane and +0.5% along its normal", "values": {"electron_barrier_eV": 0.88, "hole_barrier_eV": 2.34, "work_of_separation_J_per_m2": 0.93, "shortest_distance_across_A": 1.62, "interface_dipole_eV": 3.2}, "standard_errors": {}, "definitions": {"electron_barrier_eV": "The substrate's conduction edge less the Fermi level.", "hole_barrier_eV": "The Fermi level less the substrate's valence edge.", "work_of_separation_J_per_m2": "The energy to part the interface into two relaxed slabs, with the film still strained.", "shortest_distance_across_A": "The shortest distance between an atom of the substrate and one of the film.", "interface_dipole_eV": "How far joining raises the film's levels against the substrate's, from where a common vacuum level puts them."}, "search": ["the learned potential PET-MAD, with D3's dispersion, relaxed 30 placings of 3 pairs of endings, and has a work of separation of 1.05 J/m² for this one", "CsH ends, before relaxing and in one cell of its face, in CsH, CsH at 3.2 Å", "CuAl ends, before relaxing and in one cell of its face, in Cu₂, Al₂ at 1.4 Å, Al at 1.7 Å, Cu₂ at 3.0 Å"], "other_endings": ["in the same DFT with CuAl ending in Cu₂, CuAl₂ at 1.3 Å, Cu₂ at 2.7 Å, which ranks 0.11 J/m² behind: electron barrier 0.62 eV, hole barrier 2.60 eV, dipole +3.79 eV and work of separation 0.93 J/m², with a bare work function of 4.79 eV for CuAl and Cu–H nearest across (its joined cell's furthest atom, of H, moved 2.10 Å; less sure, for a rearranged joined cell)", "in the same DFT with CuAl ending in CuAl₂, Cu₂ at 1.3 Å, Al₂ at 2.7 Å, which ranks 0.26 J/m² behind: electron barrier 0.31 eV, hole barrier 2.91 eV, dipole +3.29 eV and work of separation 0.68 J/m², with a bare work function of 3.99 eV for CuAl and Cu–H nearest across (its joined cell's furthest atom, of H, moved 1.81 Å; less sure, for a rearranged joined cell)"], "bonding": "shortest distance across 1.62 Å (Cu–H, the film's atom first); contacts within 1.17 times their covalent radii and 0.7 Å of both atoms' shortest: Cu–H 5.0 per nm² at 1.62–1.72 Å, Cu–Cs 5.0 per nm² at 3.21–3.88 Å, Al–Cs 3.3 per nm² at 3.75–3.91 Å", "structure": {"cell_A": [[4.465, 4.465, 0.0], [-13.395, 13.395, 0.0], [0.0, 0.0, 48.0]], "symbols": "Cs H Cs H Cs H Cs H Cs H Cs H Cs H Cs H Cs H Cs H Cs H Cs H Cs H Cs H Cs H Cs H Cs H Cs H Cs H Cs H Cs H Cs H Cs H Cs H Cs H Cs H Cs H Cs H Cs H Cs H Cs H Cs H Cs H Cs H Cs H Cs H Al Cu Al Cu Cu Al Al Al Cu Cu Al Cu Al Cu Cu Al Al Al Cu Cu Al Cu Al Cu Cu Al Al Al Cu Cu Al Cu Al Cu Cu Al Al Al Cu Cu Al Cu Al Cu Cu Al Al Al Cu Cu Al Cu Al Cu Cu Al Al Al Cu Cu Al Cu Al Cu Cu Al Al Al Cu Cu Al Cu Al Cu Cu Al Al Al Cu Cu Al Cu Al Cu Cu Al Al Al Cu Cu Al Cu Al Cu Cu Al Al Al Cu Cu Al Cu Al Cu Cu Al Al Al Cu Cu Al Cu Al Cu Cu Al Al Al Cu Cu Al Cu Al Cu Cu Al Al Al Cu Cu Al Cu Al Cu Cu Al Al Al Cu Cu Al Cu Al Cu Cu Al Al Al Cu Cu", "substrate_atoms": 72, "positions_from_the_learned_potential_A": [[-6.7, 11.16, 6.92], [-8.94, 13.39, 6.98], [-8.92, 8.94, 10.07], [-6.71, 11.16, 10.06], [-6.7, 11.16, 13.24], [-8.93, 8.93, 13.24], [-8.93, 8.93, 16.39], [-6.7, 11.16, 16.39], [-6.67, 11.23, 19.51], [-8.88, 8.98, 19.55], [-8.65, 9.07, 22.69], [-6.63, 11.45, 22.38], [-6.7, 15.63, 6.92], [-8.94, 17.85, 6.98], [-8.92, 13.4, 10.07], [-6.71, 15.63, 10.06], [-11.16, 11.16, 13.24], [-8.93, 13.4, 13.24], [-8.93, 13.4, 16.39], [-6.7, 15.63, 16.39], [-6.76, 15.5, 19.5], [-9.13, 13.38, 19.7], [-9.44, 13.24, 23.27], [-6.46, 14.43, 24.6], [-2.23, 6.7, 6.92], [-4.47, 8.92, 6.98], [-4.45, 4.47, 10.07], [-2.24, 6.7, 10.06], [-2.23, 6.7, 13.24], [-4.47, 4.47, 13.24], [-4.47, 4.47, 16.39], [-2.23, 6.7, 16.39], [-2.21, 6.7, 19.52], [-4.52, 4.53, 19.68], [0.17, 8.55, 23.41], [-2.48, 6.69, 23.91], [-2.23, 11.16, 6.92], [-4.47, 13.39, 6.98], [-4.45, 8.94, 10.07], [-2.24, 11.16, 10.06], [-6.7, 6.7, 13.24], [-4.47, 8.93, 13.24], [-4.47, 8.93, 16.39], [-2.23, 11.16, 16.39], [-6.6, 6.81, 19.47], [-4.31, 8.98, 19.76], [-3.94, 9.46, 23.33], [-5.91, 7.26, 24.53], [-11.16, 15.63, 6.92], [-0.01, 4.46, 6.98], [-13.38, 13.4, 10.07], [2.22, 2.23, 10.06], [2.23, 2.23, 13.24], [0.0, 0.0, 13.24], [0.0, 0.0, 16.39], [2.23, 2.23, 16.39], [2.22, 2.29, 19.47], [-13.33, 13.37, 19.81], [-0.44, 0.61, 23.19], [1.99, 2.51, 23.97], [2.23, 6.7, 6.92], [-0.01, 8.92, 6.98], [0.01, 4.47, 10.07], [2.22, 6.7, 10.06], [-2.23, 2.23, 13.24], [-0.0, 4.47, 13.24], [-0.0, 4.47, 16.39], [2.23, 6.7, 16.39], [2.19, 6.7, 19.4], [-0.04, 4.45, 19.59], [-0.24, 4.6, 22.72], [2.0, 6.78, 22.23], [-2.59, 11.15, 41.08], [-5.0, 10.78, 41.07], [-7.41, 10.43, 40.94], [-4.01, 12.76, 39.92], [-6.0, 8.8, 39.85], [-5.05, 10.7, 38.58], [-6.82, 7.15, 38.33], [-7.72, 9.81, 38.07], [-3.2, 9.92, 36.87], [-4.27, 12.26, 36.82], [-5.31, 10.18, 35.57], [-7.74, 9.77, 35.54], [-6.61, 7.58, 35.52], [-3.18, 9.95, 34.26], [-4.24, 12.32, 34.18], [-7.76, 9.72, 32.95], [-5.08, 10.63, 32.72], [-6.87, 7.07, 32.49], [-5.92, 8.94, 31.26], [-6.98, 11.31, 31.18], [-8.03, 9.19, 29.93], [-6.89, 7.01, 29.97], [-4.85, 11.09, 29.86], [-5.92, 8.95, 28.65], [-6.99, 11.28, 28.64], [-2.5, 11.4, 27.47], [-7.74, 9.81, 26.95], [-5.14, 10.47, 26.87], [-4.2, 12.41, 25.93], [-6.2, 8.46, 25.71], [-6.16, 12.94, 41.08], [-8.58, 12.57, 41.07], [-10.98, 12.22, 40.94], [-7.58, 14.55, 39.92], [-9.57, 10.59, 39.85], [-8.62, 12.48, 38.58], [-5.93, 13.4, 38.33], [-11.3, 11.6, 38.07], [-6.78, 11.71, 36.87], [-7.84, 14.05, 36.82], [-8.88, 11.96, 35.57], [-11.31, 11.56, 35.54], [-5.72, 13.83, 35.52], [-6.76, 11.74, 34.26], [-7.81, 14.1, 34.18], [-11.33, 11.51, 32.95], [-8.65, 12.42, 32.72], [-5.97, 13.33, 32.49], [-9.49, 10.73, 31.26], [-10.55, 13.09, 31.18], [-7.13, 15.46, 29.95], [-5.99, 13.27, 29.95], [-8.41, 12.89, 29.88], [-9.47, 10.77, 28.66], [-10.51, 13.14, 28.64], [-6.03, 13.16, 27.45], [-11.3, 11.58, 27.11], [-8.67, 12.35, 26.88], [-7.65, 14.25, 25.82], [-9.74, 10.32, 25.74], [-9.73, 14.72, 41.08], [-12.15, 14.36, 41.07], [3.3, 5.07, 40.94], [2.24, 2.94, 39.92], [-8.67, 16.84, 39.85], [-12.19, 14.27, 38.58], [-9.5, 15.18, 38.33], [2.99, 4.45, 38.07], [-10.35, 13.5, 36.87], [1.99, 2.44, 36.82], [-12.45, 13.75, 35.57], [2.97, 4.41, 35.54], [-9.29, 15.61, 35.52], [-10.33, 13.52, 34.26], [2.01, 2.49, 34.18], [2.95, 4.36, 32.95], [-12.23, 14.2, 32.72], [-9.55, 15.11, 32.49], [-8.6, 16.98, 31.26], [-0.73, 1.49, 31.18], [2.69, 3.86, 29.92], [-9.56, 15.07, 29.9], [-11.99, 14.68, 29.87], [-8.57, 17.04, 28.66], [-0.72, 1.48, 28.61], [-9.62, 14.97, 27.3], [2.98, 4.33, 27.01], [-12.23, 14.13, 26.83], [2.1, 2.62, 25.55], [-8.73, 16.55, 25.77], [0.09, 3.12, 41.08], [-2.33, 2.75, 41.07], [-0.27, 6.86, 40.94], [-1.33, 4.73, 39.92], [1.15, 5.23, 39.85], [-2.37, 2.66, 38.58], [0.32, 3.57, 38.33], [-0.58, 6.24, 38.07], [-0.52, 1.89, 36.87], [-1.59, 4.22, 36.82], [1.84, 6.61, 35.57], [-0.6, 6.2, 35.54], [0.54, 4.0, 35.52], [-0.5, 1.92, 34.26], [-1.56, 4.28, 34.18], [-0.62, 6.15, 32.95], [-2.4, 2.59, 32.72], [0.28, 3.5, 32.49], [1.22, 5.37, 31.26], [0.17, 7.74, 31.18], [-0.88, 5.64, 29.91], [0.26, 3.46, 29.91], [-2.17, 3.05, 29.86], [1.23, 5.41, 28.61], [0.18, 7.78, 28.6], [0.31, 3.29, 27.34], [-0.61, 6.33, 26.92], [-2.4, 2.5, 26.87], [-1.43, 4.41, 25.9], [1.03, 5.01, 25.82], [-3.48, 4.9, 41.08], [-1.43, 9.0, 41.07], [-3.84, 8.65, 40.94], [-4.91, 6.51, 39.92], [-2.42, 7.01, 39.85], [-1.48, 8.91, 38.58], [-3.25, 5.36, 38.33], [-4.15, 8.03, 38.07], [0.37, 8.14, 36.87], [-5.16, 6.01, 36.82], [-1.73, 8.39, 35.57], [-4.17, 7.98, 35.54], [-3.04, 5.79, 35.52], [0.39, 8.17, 34.26], [-5.13, 6.07, 34.18], [-4.19, 7.93, 32.95], [-1.51, 8.84, 32.72], [-3.29, 5.29, 32.49], [-2.35, 7.16, 31.26], [-3.41, 9.52, 31.18], [-4.45, 7.4, 29.93], [-3.31, 5.24, 29.88], [-1.28, 9.31, 29.86], [-2.33, 7.19, 28.63], [-3.42, 9.49, 28.65], [-3.42, 5.2, 27.27], [-4.16, 7.92, 27.02], [-1.63, 8.81, 26.85], [-5.21, 6.26, 25.73], [-2.57, 6.73, 25.5]], "relaxed_positions_A": [[-6.7, 11.16, 6.92], [-8.94, 13.39, 6.98], [-8.92, 8.94, 10.07], [-6.71, 11.16, 10.06], [-6.7, 11.16, 13.24], [-8.93, 8.93, 13.24], [-8.93, 8.93, 16.39], [-6.7, 11.16, 16.39], [-6.66, 11.23, 19.52], [-8.86, 8.99, 19.5], [-8.57, 9.07, 22.73], [-6.51, 11.42, 22.36], [-6.7, 15.63, 6.92], [-8.94, 17.85, 6.98], [-8.92, 13.4, 10.07], [-6.71, 15.63, 10.06], [-11.16, 11.16, 13.24], [-8.93, 13.4, 13.24], [-8.93, 13.4, 16.39], [-6.7, 15.63, 16.39], [-6.75, 15.5, 19.61], [-9.11, 13.41, 19.63], [-9.56, 13.22, 23.32], [-6.47, 14.45, 24.53], [-2.23, 6.7, 6.92], [-4.47, 8.92, 6.98], [-4.45, 4.47, 10.07], [-2.24, 6.7, 10.06], [-2.23, 6.7, 13.24], [-4.47, 4.47, 13.24], [-4.47, 4.47, 16.39], [-2.23, 6.7, 16.39], [-2.23, 6.7, 19.68], [-4.53, 4.54, 19.6], [0.18, 8.51, 23.42], [-2.45, 6.8, 23.77], [-2.23, 11.16, 6.92], [-4.47, 13.39, 6.98], [-4.45, 8.94, 10.07], [-2.24, 11.16, 10.06], [-6.7, 6.7, 13.24], [-4.47, 8.93, 13.24], [-4.47, 8.93, 16.39], [-2.23, 11.16, 16.39], [-6.65, 6.79, 19.53], [-4.35, 8.96, 19.64], [-3.89, 9.53, 23.39], [-5.85, 7.28, 24.49], [-11.16, 15.63, 6.92], [-0.01, 4.46, 6.98], [-13.38, 13.4, 10.07], [2.22, 2.23, 10.06], [2.23, 2.23, 13.24], [0.0, 0.0, 13.24], [0.0, 0.0, 16.39], [2.23, 2.23, 16.39], [2.19, 2.28, 19.64], [-13.34, 13.35, 19.72], [-0.47, 0.62, 23.26], [1.99, 2.45, 23.88], [2.23, 6.7, 6.92], [-0.01, 8.92, 6.98], [0.01, 4.47, 10.07], [2.22, 6.7, 10.06], [-2.23, 2.23, 13.24], [0.0, 4.47, 13.24], [0.0, 4.47, 16.39], [2.23, 6.7, 16.39], [2.2, 6.71, 19.41], [-0.03, 4.46, 19.52], [-0.21, 4.57, 22.74], [2.01, 6.76, 22.21], [-2.59, 11.13, 41.1], [-5.01, 10.77, 41.09], [-7.42, 10.41, 40.96], [-4.02, 12.75, 39.93], [-6.0, 8.78, 39.87], [-5.05, 10.68, 38.59], [-6.83, 7.13, 38.35], [-7.73, 9.79, 38.09], [-3.21, 9.9, 36.89], [-4.27, 12.24, 36.84], [-5.31, 10.16, 35.58], [-7.75, 9.75, 35.56], [-6.62, 7.56, 35.53], [-3.19, 9.93, 34.28], [-4.25, 12.3, 34.2], [-7.77, 9.7, 32.97], [-5.09, 10.61, 32.74], [-6.87, 7.06, 32.51], [-5.93, 8.92, 31.28], [-6.98, 11.29, 31.2], [-8.03, 9.19, 29.92], [-6.9, 7.0, 29.96], [-4.86, 11.07, 29.87], [-5.92, 8.93, 28.63], [-6.99, 11.27, 28.63], [-2.49, 11.36, 27.42], [-7.71, 9.87, 26.87], [-5.11, 10.49, 26.86], [-4.19, 12.44, 25.94], [-6.17, 8.46, 25.69], [-6.17, 12.92, 41.1], [-8.58, 12.55, 41.09], [-10.99, 12.2, 40.96], [-7.59, 14.53, 39.93], [-9.57, 10.57, 39.87], [-8.63, 12.47, 38.59], [-5.94, 13.38, 38.35], [-11.3, 11.58, 38.09], [-6.78, 11.69, 36.89], [-7.84, 14.03, 36.84], [-8.89, 11.95, 35.58], [-11.32, 11.54, 35.56], [-5.72, 13.81, 35.53], [-6.76, 11.72, 34.28], [-7.82, 14.08, 34.2], [-11.34, 11.49, 32.97], [-8.66, 12.4, 32.74], [-5.98, 13.31, 32.51], [-9.5, 10.71, 31.28], [-10.56, 13.08, 31.2], [-7.12, 15.47, 29.94], [-6.0, 13.25, 29.94], [-8.43, 12.86, 29.89], [-9.49, 10.74, 28.64], [-10.52, 13.14, 28.63], [-6.06, 13.15, 27.39], [-11.31, 11.58, 27.09], [-8.69, 12.36, 26.86], [-7.66, 14.27, 25.74], [-9.76, 10.32, 25.7], [-9.74, 14.71, 41.1], [-12.16, 14.34, 41.09], [3.3, 5.06, 40.96], [2.23, 2.92, 39.93], [-8.68, 16.82, 39.87], [-12.2, 14.25, 38.59], [-9.51, 15.16, 38.35], [2.98, 4.43, 38.09], [-10.35, 13.48, 36.89], [1.98, 2.42, 36.84], [-12.46, 13.73, 35.58], [2.97, 4.39, 35.56], [-9.3, 15.59, 35.53], [-10.34, 13.51, 34.28], [2.0, 2.48, 34.2], [2.95, 4.34, 32.97], [-12.23, 14.18, 32.74], [-9.55, 15.09, 32.51], [-8.61, 16.96, 31.28], [-0.73, 1.47, 31.2], [2.69, 3.86, 29.92], [-9.56, 15.06, 29.91], [-12.01, 14.65, 29.88], [-8.58, 17.01, 28.65], [-0.71, 1.48, 28.59], [-9.62, 14.95, 27.24], [2.98, 4.34, 26.98], [-12.23, 14.12, 26.81], [2.12, 2.64, 25.49], [-8.74, 16.56, 25.75], [0.08, 3.1, 41.1], [-2.33, 2.73, 41.09], [-0.28, 6.84, 40.96], [-1.34, 4.71, 39.93], [1.14, 5.21, 39.87], [-2.38, 2.64, 38.59], [0.32, 3.55, 38.35], [-0.59, 6.22, 38.09], [-0.53, 1.87, 36.89], [-1.59, 4.2, 36.84], [1.83, 6.59, 35.58], [-0.61, 6.18, 35.56], [0.53, 3.98, 35.53], [-0.51, 1.9, 34.28], [-1.57, 4.26, 34.2], [-0.62, 6.13, 32.97], [-2.41, 2.57, 32.74], [0.27, 3.48, 32.51], [1.22, 5.35, 31.28], [0.16, 7.72, 31.2], [-0.87, 5.64, 29.9], [0.25, 3.44, 29.9], [-2.19, 3.02, 29.87], [1.22, 5.38, 28.59], [0.19, 7.78, 28.58], [0.27, 3.26, 27.25], [-0.63, 6.33, 26.91], [-2.41, 2.51, 26.84], [-1.44, 4.42, 25.87], [1.01, 5.01, 25.81], [-3.49, 4.88, 41.1], [-1.44, 8.98, 41.09], [-3.85, 8.63, 40.96], [-4.91, 6.49, 39.93], [-2.43, 7.0, 39.87], [-1.48, 8.89, 38.59], [-3.26, 5.34, 38.35], [-4.16, 8.01, 38.09], [0.36, 8.12, 36.89], [-5.17, 5.99, 36.84], [-1.74, 8.37, 35.58], [-4.18, 7.97, 35.56], [-3.04, 5.77, 35.53], [0.38, 8.15, 34.28], [-5.14, 6.05, 34.2], [-4.2, 7.92, 32.97], [-1.52, 8.83, 32.74], [-3.3, 5.27, 32.51], [-2.35, 7.14, 31.28], [-3.41, 9.5, 31.2], [-4.45, 7.4, 29.93], [-3.31, 5.22, 29.88], [-1.28, 9.29, 29.88], [-2.33, 7.19, 28.65], [-3.41, 9.49, 28.64], [-3.4, 5.18, 27.19], [-4.12, 7.93, 27.0], [-1.61, 8.8, 26.82], [-5.17, 6.27, 25.7], [-2.55, 6.72, 25.39]], "largest_force_eV_per_A": 0.05}, "notes_on_the_results": {"warnings": ["The joined cell has rearranged, moving an atom of H in CsH by 2.2 Å, and another search could end elsewhere."]}, "run_times": ["structure search with the learned potential PET-MAD and D3 (222 atoms): 679 s on 16 vCPUs (AMD EPYC).", "r²SCAN+rVV10 potentials and edges of a bulk crystal in our DFT code (2 atoms): 3 s on 16 vCPUs (AMD EPYC).", "HSE06 band edges of a bulk crystal in our DFT code (2 atoms): 4 s on 16 vCPUs (AMD EPYC).", "r²SCAN+rVV10 relaxation of a slab in our DFT code, 7 runs (72 to 222 atoms): 49 to 2,472 s each on 16 vCPUs (AMD EPYC, Intel Xeon).", "r²SCAN+rVV10 single point of a slab in our DFT code, 3 runs (222 atoms): 255 to 346 s each on 60 vCPUs (Intel Xeon).", "r²SCAN+rVV10 single point of a slab in our DFT code, 4 runs (72 to 150 atoms): 49 to 360 s each on 16 vCPUs (AMD EPYC, Intel Xeon)."]}